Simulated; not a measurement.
{"series": "Adsorption of compounds of Mo on hydroxylated bixbyite Y₂O₃(111), with 3.1 bridging OH per nm²", "what_changes": "the ligands", "about": "These values are gathered from the members' own records, and the series may have further members that aren't given here. A pair of members is compared in the methods that have both. The methods disagree on it if two put it in opposite orders, each by more than any stated margin, and it's otherwise too close to tell if one is within that margin. Signs are counted likewise. A percentage is null where the mean size is within the margin. Agreement between methods doesn't show that they're right.", "quantities": [{"quantity": "adsorption energy, in eV", "methods_and_checks": ["Plane-wave PAW DFT, with one adsorbate in a periodic slab's cell. A learned potential proposed the poses, r²SCAN+rVV10 relaxed the best, and the other functionals took its lowest structure, which they relaxed again on metals and left as it was elsewhere, so another form may be lower in them. Each value is for the lowest structure found in which the adsorbate stays whole, counted from the clean slab and the free adsorbate, and is negative for binding. A member that reacted in every start, or in effect in its lowest structure, is missing. Reactions weren't searched for and no barrier was calculated, so a member with no remark on a lower product may be only metastable too. Members can also differ in their cell, as each one's coverage shows, and unlike surfaces in their slab's thickness and in how fully they're ended."], "members": [{"member": "MoO2Cl2", "note": "0.5 per nm²; Mo bonded to the surface's O at 1.88 Å, hydrogen-bonded; the search also met a lower product of a reaction, at -3.39 eV in r²SCAN+rVV10; its class is unchecked against measurements", "r²SCAN+rVV10": -3.03, "rev-vdW-DF2": -2.61, "RPBE-D3": -2.34, "HSE06-D3": -3.11, "ωB97M-V": -2.91}, {"member": "MoCl5", "note": "0.5 per nm²; Mo bonded to the surface's O at 1.79 Å, hydrogen-bonded, with 1 Y–O bond of the slab opened; the search also met a lower product of a reaction, at -4.49 eV in r²SCAN+rVV10; its class is unchecked against measurements", "r²SCAN+rVV10": -3.99, "rev-vdW-DF2": -3.49, "RPBE-D3": -3.58, "HSE06-D3": -4.27, "ωB97M-V": -4.14}, {"member": "MoF6", "note": "0.5 per nm²; Mo bonded to the surface's O at 1.71 Å, with 2 Y–O and 1 O–H bonds of the slab opened, reaching below the outermost atoms; its class is unchecked against measurements", "r²SCAN+rVV10": -3.99, "rev-vdW-DF2": -3.4, "RPBE-D3": -3.16, "HSE06-D3": -4.03, "ωB97M-V": -4.12}, {"member": "Mo(CO)6", "note": "0.5 per nm²; O bonded to the surface's Y at 2.35 Å, with 2 Y–O bonds of the slab opened; its class is unchecked against measurements", "r²SCAN+rVV10": -1.6, "rev-vdW-DF2": -1.2, "RPBE-D3": -0.99, "HSE06-D3": -1.78, "ωB97M-V": -1.37}], "agreement": {"margin": 0.05, "all methods": {"on_each_member's_sign": {"agree": 4, "disagree": 0}, "on_each_pair's_order": {"agree": 5, "disagree": 0, "too_close_to_tell": 1}}, "rev-vdW-DF2 against r²SCAN+rVV10": {"on_each_member's_sign": {"agree": 4, "disagree": 0}, "on_each_pair's_order": {"agree": 5, "disagree": 0, "too_close_to_tell": 1}, "mean_difference": 0.478, "mean_absolute_difference_as_percent_of_the_mean_size": 15.1, "mean_absolute_difference_in_changes_between_members_as_percent_of_their_mean_size": 8.0}, "RPBE-D3 against r²SCAN+rVV10": {"on_each_member's_sign": {"agree": 4, "disagree": 0}, "on_each_pair's_order": {"agree": 5, "disagree": 0, "too_close_to_tell": 1}, "mean_difference": 0.635, "mean_absolute_difference_as_percent_of_the_mean_size": 20.1, "mean_absolute_difference_in_changes_between_members_as_percent_of_their_mean_size": 16.5}, "HSE06-D3 against r²SCAN+rVV10": {"on_each_member's_sign": {"agree": 4, "disagree": 0}, "on_each_pair's_order": {"agree": 5, "disagree": 0, "too_close_to_tell": 1}, "mean_difference": -0.145, "mean_absolute_difference_as_percent_of_the_mean_size": 4.6, "mean_absolute_difference_in_changes_between_members_as_percent_of_their_mean_size": 10.1}, "ωB97M-V against r²SCAN+rVV10": {"on_each_member's_sign": {"agree": 4, "disagree": 0}, "on_each_pair's_order": {"agree": 5, "disagree": 0, "too_close_to_tell": 1}, "mean_difference": 0.0175, "mean_absolute_difference_as_percent_of_the_mean_size": 5.0, "mean_absolute_difference_in_changes_between_members_as_percent_of_their_mean_size": 17.1}}}]}